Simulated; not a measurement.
{"reaction": "WCl5 + SiF(OH)(OSiH3)2 → W(OSiF(OSiH3)2)Cl4 + HCl", "site": "SiF(OH)(OSiH3)2 stands for a silanol beside a fluoride. The surface is silica.", "what": "Exchange. It breaks W–Cl and H–O, and makes W–O and H–Cl.", "about": "In area-selective deposition, unwanted growth often starts at a few sites or flaws of the surface that should stay bare. This is one first reaction at such a site, of a precursor, a fragment of one, an inhibitor, a co-reactant or a by-product. The second reactant is a small molecule that stands for one site of a surface, and its other groups only cap the bonds that would go on into the solid. It's free in the gas, so it lacks the solid's stiffness, crowding and neighbouring sites, and a cap that bends round and binds can set a value or a trend. Each molecule is taken as a monomer, though some dimerise, as many of Al's do. The entropies and rates are those of two free molecules, so they don't give a chance of sticking to a surface. The reaction was listed by rule, so the same pair may react faster in another way, and its molecules may never have been made. A complex may be held by a cap, and needn't be the lowest. Formulas show which atoms were joined at the start, and no multiple bonds.", "method": {"program": "PySCF 2.15.1, in Gaussian basis sets with density fitting. Elements beyond Kr have scalar-relativistic core potentials, and lighter ones no relativity.", "search": "The learned potential OrbMol-v2 searched each molecule's shapes, conformers and spins. It sought the path from random guesses with the bonds half made, and by drawing the free molecules together, and followed each saddle down on both sides. Isomers of one complex are taken to interconvert freely.", "structures": "The lowest few forms of each molecule and the lowest path's saddles were relaxed in ωB97X-D3(BJ), in def2-TZVP with def2-SVP on C and H. So were that path's intermediates, and the reactants' complex and the deepest one where the potential binds them by over 34 kJ/mol, in one whole spin. That functional also gave the harmonic vibrations (by finite differences), the dipoles, the Mayer bond orders and the Hirshfeld charges, whose free atoms are spherical, spin-restricted Hartree–Fock ones.", "energies": "Single points on those structures in def2-TZVPD, with no counterpoise correction. ωB97M-V is the main method, and each molecule has the spin that is lowest in it. Open shells are unrestricted, and so is a singlet saddle, pair's complex or molecule with a partly filled d shell, where ωB97X-D3(BJ) finds that lower. Those states were tested for stability only in that functional, from which the others start. The d⁰ molecules of Cr, Ru and Os were tested too, unless a doubt says otherwise, but are taken as open shells only where all four functionals prefer that by 8 kJ/mol or more, since exact exchange favours it. Other singlet molecules are restricted and untested. r²SCAN has no exact exchange, and usually puts barriers too low. Spin–orbit coupling is left out, but for the levels of free O, OH and halogen atoms, which are from separate first-order PBE0 runs in our DFT code.", "thermal_terms": "Ideal gases at 1 bar, of rigid rotors with unscaled harmonic vibrations, each in one conformer. The entropy of modes under about 100 cm⁻¹ is damped by Grimme's formula. All the methods share these terms.", "rates": "Transition-state theory from the free reactants over each saddle, with Eckart's tunnelling. That is in series with their meeting, as hard spheres 5 Å across, and with the products' parting, by detailed balance with such a meeting (or for a single product, with its falling apart at kT/h). They're forward rates, in the limit of high pressure, with any complex in a steady state. An error of 10 kJ/mol changes one eightfold at 300 °C. The shared entropies' error can be tenfold too, and isn't in the spread."}, "known_errors": ["Against measurements on small molecules, ωB97M-V missed three of our five marks. Its reaction enthalpies are off by 7 kJ/mol on average (8%) in 27 cases with no transition metal, which passed, and by 20 (24%) in 14 with one, which missed. Its 16 rates of abstraction are off threefold on average, which passed. Its 12 other rates are off twentyfold, and their changes between like cases by 106%, which missed. The worst are its only two of transition metals: Ti(NMe2)4 with NH3 is ten million times too slow, for no known reason, and Fe(CO)4 with H2, which changes spin, 20,000 times too fast. Its 20 activation energies are off by 7 kJ/mol (42%), which missed. In that order CCSD(T), which lacks that Ti case, is off by 6%, 16%, elevenfold, eightfold and 21%. Four more cases have no calculated rate. Nearly all the rates are of silanes and germanes, and none is of Mo, W, Ru, Rh or Ir, nor of an exchange between centres, a silylation, an addition to an oxo or a transfer of O.", "In 47 random cases with a rate, most of them small, a separate search from other random starts gave one over ten times higher in 1 (2%), by 300,000 times, and over ten times lower in 2.", "DFT refines only the potential's lowest saddle for a stage, unless that fails. ", "No site's model was checked against a measurement on a surface. So a small difference between two sites may be chance."], "molecules": {"WCl5": {"spin": "doublet", "reacting_bonds": ["W–Cl 2.30 Å, order 1.10"], "charges_e": ["W +0.51"], "dipole_D": 0.77, "symmetry_number": 6}, "SiF(OH)(OSiH3)2": {"spin": "singlet", "reacting_bonds": ["H–O 0.96 Å, order 0.93"], "dipole_D": 1.27, "symmetry_number": 1}, "W(OSiF(OSiH3)2)Cl4": {"spin": "doublet", "reacting_bonds": ["W–O 1.80 Å, order 1.24"], "charges_e": ["W +0.61"], "dipole_D": 2.25, "symmetry_number": 1}, "HCl": {"spin": "singlet", "reacting_bonds": ["H–Cl 1.28 Å, order 0.99"], "dipole_D": 1.26, "symmetry_number": 1}}, "reaction_enthalpy_at_298_K_kJ_mol": {"ωB97M-V": -49.9, "PW6B95-D3(BJ)": -46.1, "PBE0-D3(BJ)": -39.2, "r²SCAN-D4": -36.0, "range": "13.9 kJ/mol, 32% of their mean size", "signs": "agree"}, "of_which_zero_point_kJ_mol": -6.2, "reaction_entropy_at_298_K_J_mol_K": -62.1, "ωB97M-V_reaction_free_energy_at_1_bar_kJ_mol": {"100 °C": -26.9, "200 °C": -21.1, "300 °C": -15.4, "400 °C": -9.9}, "paths": [{"whole_spin": "doublet", "tries": 224, "path": "The lowest found. A lower one may exist.", "stages": [{"saddle_between": "the reactants' complex and the products' complex, by descents on the potential, whose saddle is like this one", "imaginary_mode_cm-1": "966i", "enthalpy_over_the_free_reactants_at_298_K_kJ_mol": {"ωB97M-V": -13.2, "PW6B95-D3(BJ)": -15.5, "PBE0-D3(BJ)": -14.5, "r²SCAN-D4": -15.0, "range": "2.3 kJ/mol, 16% of their mean size", "signs": "agree"}, "of_which_zero_point_kJ_mol": -6.2, "entropy_at_298_K_J_mol_K": -220.4, "parting": ["W–Cl 2.59 Å, order 0.53", "H–O 1.29 Å, order 0.31"], "forming": ["W–O 1.99 Å, order 0.72", "H–Cl 1.48 Å, order 0.60"], "charge_on_the_first_reactants_atoms_e": 0.06, "spin_on_them": 0.99, "structure_Å": "W 0.00 0.00 0.00; Cl 1.42 1.55 0.77; Cl 1.73 -1.45 -0.37; Cl -1.53 -1.64 -1.30; Cl -0.71 -1.05 1.83; Cl -1.75 1.55 0.12; O 0.01 0.39 -1.95; H -0.78 -0.62 -2.08; Si -0.28 1.76 -2.85; F 0.57 1.55 -4.16; O -1.82 1.82 -3.25; Si -3.44 1.80 -2.90; H -3.80 0.50 -2.29; H -3.77 2.92 -1.99; H -4.15 1.97 -4.19; O 0.27 3.04 -2.06; Si -0.23 4.41 -1.29; H 0.45 5.56 -1.93; H 0.15 4.33 0.14; H -1.70 4.56 -1.44"}], "lowest_complexes_found": [{"what": "the reactants' complex", "enthalpy_over_the_free_reactants_at_298_K_kJ_mol": {"ωB97M-V": -80.4, "PW6B95-D3(BJ)": -84.2, "PBE0-D3(BJ)": -75.8, "r²SCAN-D4": -72.2, "range": "12.0 kJ/mol, 15% of their mean size", "signs": "agree"}, "entropy_at_298_K_J_mol_K": -213.2, "parting": ["W–Cl 2.31 Å, order 1.06", "H–O 0.97 Å, order 0.89"], "forming": ["W–O 2.20 Å, order 0.37", "H–Cl 2.73 Å, order 0.00"], "charge_on_the_first_reactants_atoms_e": -0.08, "spin_on_them": 0.98}]}], "rates": {"°C": [100, 200, 300, 400], "log10_rate_constant_cm3_per_molecule_and_s": {"ωB97M-V": [-16.1, -16.2, -16.3, -16.3], "PW6B95-D3(BJ)": [-15.7, -15.9, -16.1, -16.1], "PBE0-D3(BJ)": [-15.9, -16.1, -16.1, -16.2], "r²SCAN-D4": [-15.8, -16.0, -16.1, -16.1], "range": [0.4, 0.3, 0.2, 0.2]}, "ωB97M-V_log10_chance_per_collision": [-6.4, -6.6, -6.7, -6.7], "ωB97M-V_limited_at_300_°C_by": "a saddle", "ωB97M-V_tunnelling_factor_at_the_highest_saddle": [1.0, 1.0, 1.0, 1.0]}, "doubts": ["An open 5d shell has strong spin–orbit coupling, which is left out, and can move these energies by tens of kJ/mol.", "Some of these results are doubtful; see the notes after them."], "notes_on_the_results": {"doubts": ["Its highest saddle lies below the free reactants in electronic energy, where transition-state theory overstates the rate. No barrier was sought on the way into the complex before it."]}, "run_times": ["search over shapes, conformers and spins, with the learned potential OrbMol-v2, 4 runs (2 to 18 atoms): 10 to 100 s each on 4 vCPUs (AMD EPYC, Intel Xeon).", "ωB97X-D3(BJ) relaxations and vibrations, and single points in four functionals, in PySCF (6 atoms): 1,793 s on 16 vCPUs (AMD EPYC).", "ωB97X-D3(BJ) relaxations and vibrations, and single points in four functionals, in PySCF (14 atoms): 922 s on 8 vCPUs (AMD EPYC).", "ωB97X-D3(BJ) relaxations and vibrations, and single points in four functionals, in PySCF (18 atoms): 8,439 s on 32 vCPUs (AMD EPYC).", "ωB97X-D3(BJ) relaxations and vibrations, and single points in four functionals, in PySCF (2 atoms): 8 s on 4 vCPUs (AMD EPYC).", "search for a reaction's path, with the learned potential OrbMol-v2, 2 runs (20 atoms): 307 to 708 s each on 16 vCPUs (AMD EPYC, Intel Xeon).", "ωB97X-D3(BJ) saddle search and vibrations, and single points in four functionals, in PySCF (20 atoms): 6,159 s on 32 vCPUs (AMD EPYC).", "ωB97X-D3(BJ) relaxation of a complex, its vibrations, and single points in four functionals, in PySCF (20 atoms): 8,344 s on 32 vCPUs (AMD EPYC)."]}